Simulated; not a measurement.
{"material": "P4/nbm BaAl₂Te₄(100) on P-62m CaAgP(10-10)", "family": "junctions of semiconductors and insulators", "design": {"substrate": "CaAgP", "film": "BaAl2Te4", "fit": 1}, "method": "One abrupt interface between two stoichiometric slabs in vacuum, at 0 K, with the film strained to the substrate. Indices are on the axes of each space group's standard setting. Each crystal was relaxed beforehand in r²SCAN+rVV10 in VASP. The learned potential PET-MAD ranked its faces and endings, and with D3 chose the arrangement, and but for magnetic metals and some other magnets set the film's thinning and inner displacements and each slab's far face, which DFT holds as they are. r²SCAN+rVV10 in our DFT code (PAW, 480 eV, dipole correction) relaxed up to 6 Å on each side of the interface, and the same atoms of each slab alone, for up to three pairs of endings. The values are those of the pair with the highest work of separation less the cost of its two cuts, which is the potential's less what the bare slabs gain in DFT. Band edges are those of the unstrained bulk crystals in HSE06, plus any spin–orbit shift from r²SCAN in VASP, lined up by the atoms' potentials in each slab's middle, and followed to the interface along any field there.", "check_against_measurements": {"summary": "The valence offsets were compared with published measurements on 103 pairs, whatever face was measured, and the conduction offsets on 40, many of them derived from measured gaps. They were 0.91 and 0.93 eV off (root mean square). Half of the valence offsets were within 0.38 eV, but 19 missed by over 1 eV, and the worst by 3.9 eV. Sorted afterwards, those with a face that is said to be made neutral by a partly filled plane, or with a warning of a field, did no better than predicting no change, and those with a gap of over 6 eV were about 1.2 eV off. The work and the dipole are unchecked. About a fifth of the library was added after this comparison: most of its magnets, ordered alloys and semimetals, every crystal of over 24 atoms, and those with Pr, Nd or a noble gas.", "properties": {"valence offset": {"bar": "missed, with a mean error in a change of 0.92 eV, against a bar of 0.35 and 1.76 for predicting no change", "least_change_taken_as_resolved": "0.95 eV"}, "conduction offset": {"bar": "missed, with a mean error in a change of 0.70 eV, against a bar of 0.35 and 1.42 for predicting no change", "least_change_taken_as_resolved": "0.95 eV"}}}, "warnings": ["Nothing tests how far the two crystals would react in time, or whether this interface could be grown. Other faces, endings or oxygen contents can give very different values."], "caution": "Some of these results are doubtful; see the notes after them.", "substrate": {"formula": "CaAgP", "space_group": "P-62m", "lattice_lengths_A": [7.004, 7.004, 4.173], "face": "(10-10)", "cells_in_the_ending": 1, "outer_planes_before_relaxing": "Ag, P at 0.5 Å, Ca at 1.0 Å, Ca at 2.0 Å", "on_the_relaxed_bare_face": "each element's outermost atom lies at a depth of 0.0 Å for Ag, 0.3 Å for P and 0.5 Å for Ca", "hse06_gap_eV": 0.14, "r2scan_rvv10_gap_without_spin_orbit_coupling_eV": 0.08, "spin_orbit_coupling_included": true, "bare_ionisation_energy_eV": 3.7, "bare_electron_affinity_eV": 3.55}, "film": {"formula": "BaAl2Te4", "space_group": "P4/nbm", "lattice_lengths_A": [8.543, 8.543, 6.718], "face": "(100)", "cells_in_the_ending": 1, "outer_planes_before_relaxing": "Te₂, BaAl₂ at 1.4 Å, Te₂ at 2.9 Å", "on_the_relaxed_bare_face": "each element's outermost atom lies at a depth of 0.0 Å for Te, 1.4 Å for Al and 1.5 Å for Ba", "note": "The lattice lengths are the unstrained crystal's, and the bare levels the strained film's.", "hse06_gap_eV": 2.01, "r2scan_rvv10_gap_without_spin_orbit_coupling_eV": 1.94, "spin_orbit_coupling_included": true, "bare_ionisation_energy_eV": 5.75, "bare_electron_affinity_eV": 3.74}, "fit": "1 cell of BaAl₂Te₄(100) on 2 of CaAgP(10-10), with [001] along [1-210], in 58.5 Å² and 107 atoms; the film is strained by +4.3% and −2.3% in the plane and −0.4% along its normal", "values": {"valence_offset_eV": -1.47, "conduction_offset_eV": 0.4, "work_of_separation_J_per_m2": 1.01, "shortest_distance_across_A": 2.33, "interface_dipole_eV": 0.58, "alignment": "straddling (type I), with the lower conduction edge in CaAgP and the higher valence edge in CaAgP"}, "standard_errors": {}, "definitions": {"valence_offset_eV": "The film's valence edge less the substrate's.", "conduction_offset_eV": "The film's conduction edge less the substrate's.", "work_of_separation_J_per_m2": "The energy to part the interface into two relaxed slabs, with the film still strained.", "shortest_distance_across_A": "The shortest distance between an atom of the substrate and one of the film.", "interface_dipole_eV": "How far joining raises the film's levels against the substrate's, from where a common vacuum level puts them."}, "search": ["the learned potential PET-MAD, with D3's dispersion, relaxed 30 placings of 3 pairs of endings, and has a work of separation of 1.08 J/m² for this one", "CaAgP ends, before relaxing and in one cell of its face, in Ag, P at 0.5 Å, Ca at 1.0 Å, Ca at 2.0 Å", "BaAl₂Te₄ ends, before relaxing and in one cell of its face, in Te₂, BaAl₂ at 1.4 Å, Te₂ at 2.9 Å"], "other_endings": ["in the same DFT with CaAgP ending in CaAgP, Ag at 1.5 Å, P at 2.0 Å, Ca at 2.5 Å, which ranks 0.05 J/m² behind: valence offset −1.28 eV, conduction offset +0.59 eV, dipole +1.17 eV and work of separation 0.96 J/m², with a bare ionisation energy of 3.30 eV for CaAgP and Al–P nearest across (its joined cell's furthest atom, of Te, moved 1.81 Å; less sure, for a rearranged joined cell and the start of a reaction or of mixing)", "in the same DFT with CaAgP ending in Ca, P at 0.5 Å, Ag at 1.0 Å, CaAgP at 2.5 Å, which ranks 0.54 J/m² behind: valence offset −2.08 eV, conduction offset −0.21 eV, dipole +1.12 eV and work of separation 0.45 J/m², with a bare ionisation energy of 2.54 eV for CaAgP and Te–Ca nearest across (its joined cell's furthest atom, of Te, moved 0.47 Å; less sure, for charge in r²SCAN's own bands)"], "bonding": "shortest distance across 2.33 Å (Al–P, the film's atom first); contacts within 1.17 times their covalent radii and 0.7 Å of both atoms' shortest: Al–P 1.7 per nm² at 2.33 Å, Te–Ag 6.8 per nm² at 2.77–2.92 Å, Te–Ca 3.4 per nm² at 3.00–3.39 Å, Al–Ag 1.7 per nm² at 3.03 Å, Ba–P 1.7 per nm² at 3.15 Å", "structure": {"cell_A": [[0.0, 7.004, 0.0], [-8.346, 0.0, 0.0], [0.0, 0.0, 57.6]], "symbols": "Ca Ag P Ag P Ca Ca P Ag Ca Ag P Ag P Ca Ca P Ag Ca Ag P Ag P Ca Ca P Ag Ca Ag P Ag P Ca Ca P Ag Ca Ag P Ag P Ca Ca P Ag Ca Ag P Ag P Ca Ca P Ag Ca Ag P Ag P Ca Ca P Ag Ca Ag P Ag P Ca Ca P Ag Te Te Ba Al Al Te Te Te Te Ba Al Al Te Te Te Te Ba Al Al Te Te Te Te Ba Al Al Te Te Te Te Ba Al Al Te Te", "substrate_atoms": 72, "positions_from_the_learned_potential_A": [[-4.17, 2.83, 7.02], [-2.08, 5.46, 7.16], [-4.17, 0.02, 7.01], [-2.09, 0.91, 8.49], [-2.09, 3.49, 8.89], [-4.17, 5.59, 9.49], [-4.17, 2.03, 10.52], [-2.09, 7.0, 11.03], [-2.09, 4.38, 11.5], [-4.17, 6.39, 13.02], [-2.09, 1.74, 13.02], [-4.17, 3.5, 13.02], [-2.09, 4.38, 14.55], [-2.09, 0.0, 15.05], [-4.17, 2.06, 15.53], [-4.17, 5.56, 16.59], [-2.09, 3.5, 17.07], [-2.09, 0.88, 17.57], [-4.17, 2.89, 19.09], [-2.09, 5.25, 19.09], [-4.17, 7.0, 19.09], [-2.09, 0.88, 20.61], [-2.09, 3.5, 21.11], [-4.17, 5.56, 21.59], [-4.17, 2.06, 22.65], [-2.09, 7.0, 23.13], [-2.09, 4.38, 23.63], [-4.18, 6.41, 25.17], [-2.1, 1.73, 25.17], [-4.14, 3.48, 25.14], [-2.17, 4.44, 26.61], [-2.1, 6.97, 27.19], [-4.14, 2.08, 27.77], [-4.19, 5.51, 28.96], [-1.97, 3.52, 29.31], [-1.85, 0.87, 29.6], [-0.0, 2.83, 7.02], [-6.26, 5.46, 7.16], [-8.34, 0.02, 7.01], [-6.26, 0.91, 8.49], [-6.26, 3.49, 8.89], [-0.0, 5.59, 9.49], [-0.0, 2.03, 10.52], [-6.26, 7.0, 11.03], [-6.26, 4.38, 11.5], [0.0, 6.39, 13.02], [-6.26, 1.74, 13.02], [0.0, 3.5, 13.02], [-6.26, 4.38, 14.55], [-6.26, 0.0, 15.05], [0.0, 2.06, 15.53], [0.0, 5.56, 16.59], [-6.26, 3.5, 17.07], [-6.26, 0.88, 17.57], [0.0, 2.89, 19.09], [-6.26, 5.25, 19.09], [0.0, 7.0, 19.09], [-6.26, 0.88, 20.61], [-6.26, 3.5, 21.11], [0.0, 5.56, 21.59], [0.0, 2.06, 22.65], [-6.26, 7.0, 23.13], [-6.26, 4.38, 23.63], [-8.34, 6.41, 25.14], [-6.24, 1.76, 25.16], [-0.03, 3.53, 25.12], [-6.18, 4.38, 26.61], [-6.24, 6.98, 27.11], [-0.01, 2.12, 27.57], [-8.31, 5.44, 28.59], [-6.27, 3.54, 29.02], [-6.48, 0.99, 29.43], [-1.44, 1.87, 50.59], [-4.32, 5.37, 50.59], [-7.06, 3.62, 49.02], [-2.88, 3.62, 49.25], [-2.88, 0.12, 49.21], [-1.48, 5.36, 47.79], [-4.28, 1.88, 47.79], [-0.11, 1.86, 46.31], [-5.65, 5.38, 46.31], [-2.88, 3.62, 44.9], [-7.05, 3.62, 44.9], [-7.06, 0.12, 44.89], [-0.1, 5.37, 43.47], [-5.66, 1.87, 43.47], [-1.49, 1.87, 42.07], [-4.27, 5.37, 42.06], [-7.06, 3.62, 40.64], [-2.88, 3.62, 40.63], [-2.89, 0.12, 40.64], [-1.48, 5.38, 39.22], [-4.28, 1.86, 39.22], [-0.11, 1.86, 37.81], [-5.66, 5.38, 37.81], [-2.88, 3.62, 36.39], [-7.05, 3.62, 36.39], [-7.06, 0.12, 36.38], [-0.07, 5.36, 34.95], [-5.63, 1.86, 34.99], [-1.49, 2.01, 33.69], [-3.86, 4.92, 33.04], [-7.05, 3.35, 32.1], [-2.68, 3.13, 31.5], [-2.24, 6.89, 32.42], [-8.18, 6.68, 31.31], [-4.3, 1.05, 31.18]], "relaxed_positions_A": [[-4.17, 2.83, 7.02], [-2.08, 5.46, 7.16], [-4.17, 0.02, 7.01], [-2.09, 0.91, 8.49], [-2.09, 3.49, 8.89], [-4.17, 5.59, 9.49], [-4.17, 2.03, 10.52], [-2.09, 7.0, 11.03], [-2.09, 4.38, 11.5], [-4.17, 6.39, 13.02], [-2.09, 1.74, 13.02], [-4.17, 3.5, 13.02], [-2.09, 4.38, 14.55], [-2.09, 0.0, 15.05], [-4.17, 2.06, 15.53], [-4.17, 5.56, 16.59], [-2.09, 3.5, 17.07], [-2.09, 0.88, 17.57], [-4.17, 2.89, 19.09], [-2.09, 5.25, 19.09], [-4.17, 7.0, 19.09], [-2.09, 0.88, 20.61], [-2.09, 3.5, 21.11], [-4.17, 5.56, 21.59], [-4.17, 2.06, 22.65], [-2.09, 7.0, 23.13], [-2.09, 4.38, 23.63], [-4.17, 6.4, 25.17], [-2.1, 1.73, 25.17], [-4.15, 3.48, 25.15], [-2.16, 4.44, 26.61], [-2.09, 6.98, 27.21], [-4.14, 2.08, 27.76], [-4.2, 5.52, 28.95], [-1.97, 3.54, 29.35], [-1.88, 0.88, 29.61], [-0.0, 2.83, 7.02], [-6.26, 5.46, 7.16], [-8.34, 0.02, 7.01], [-6.26, 0.91, 8.49], [-6.26, 3.49, 8.89], [-0.0, 5.59, 9.49], [-0.0, 2.03, 10.52], [-6.26, 7.0, 11.03], [-6.26, 4.38, 11.5], [0.0, 6.39, 13.02], [-6.26, 1.74, 13.02], [0.0, 3.5, 13.02], [-6.26, 4.38, 14.55], [-6.26, 0.0, 15.05], [0.0, 2.06, 15.53], [0.0, 5.56, 16.59], [-6.26, 3.5, 17.07], [-6.26, 0.88, 17.57], [0.0, 2.89, 19.09], [-6.26, 5.25, 19.09], [0.0, 7.0, 19.09], [-6.26, 0.88, 20.61], [-6.26, 3.5, 21.11], [0.0, 5.56, 21.59], [0.0, 2.06, 22.65], [-6.26, 7.0, 23.13], [-6.26, 4.38, 23.63], [-8.34, 6.4, 25.14], [-6.24, 1.75, 25.15], [-0.03, 3.52, 25.14], [-6.17, 4.38, 26.62], [-6.24, 6.98, 27.12], [-0.01, 2.11, 27.59], [-8.3, 5.44, 28.6], [-6.26, 3.53, 29.04], [-6.44, 1.0, 29.44], [-1.43, 1.86, 50.64], [-4.31, 5.36, 50.64], [-7.04, 3.61, 49.07], [-2.87, 3.61, 49.3], [-2.87, 0.11, 49.27], [-1.47, 5.35, 47.84], [-4.27, 1.87, 47.84], [-0.1, 1.85, 46.36], [-5.64, 5.37, 46.36], [-2.87, 3.61, 44.95], [-7.04, 3.61, 44.96], [-7.04, 0.11, 44.95], [-0.09, 5.36, 43.53], [-5.65, 1.86, 43.53], [-1.48, 1.86, 42.12], [-4.26, 5.36, 42.12], [-7.05, 3.61, 40.7], [-2.87, 3.61, 40.69], [-2.87, 0.11, 40.7], [-1.47, 5.37, 39.27], [-4.27, 1.85, 39.27], [-0.1, 1.85, 37.86], [-5.65, 5.37, 37.87], [-2.87, 3.61, 36.44], [-7.04, 3.61, 36.45], [-7.04, 0.11, 36.44], [-0.06, 5.35, 35.02], [-5.63, 1.85, 35.05], [-1.5, 2.0, 33.73], [-3.86, 4.92, 33.1], [-7.07, 3.35, 32.08], [-2.71, 3.13, 31.52], [-2.24, 6.89, 32.45], [-8.19, 6.71, 31.31], [-4.31, 1.03, 31.22]], "largest_force_eV_per_A": 0.029}, "notes_on_the_results": {"warnings": ["The joined cell has rearranged, moving an atom of Te in BaAl₂Te₄ by 2.2 Å, and another search could end elsewhere.", "The crystals have begun to react or mix, and the values include that. These atoms have lost at least half of their shortest bonds to their own crystal, and are bonded to the other: 1 Te of BaAl₂Te₄ (from Al to Ag)."]}, "run_times": ["structure search with the learned potential PET-MAD and D3 (107 atoms): 263 s on 16 vCPUs (AMD EPYC).", "r²SCAN+rVV10 potentials and edges of a bulk crystal in our DFT code, 2 runs (9 to 14 atoms): 7 s each on 16 vCPUs (AMD EPYC).", "HSE06 band edges of a bulk crystal in our DFT code, 2 runs (9 to 14 atoms): 9 to 13 s each on 16 vCPUs (AMD EPYC, Intel Xeon).", "r²SCAN+rVV10 relaxation of a slab in our DFT code, 7 runs (35 to 107 atoms): 36 to 323 s each on 16 vCPUs (AMD EPYC, Intel Xeon).", "r²SCAN+rVV10 single point of a slab in our DFT code, 7 runs (35 to 107 atoms): 44 to 343 s each on 16 vCPUs (AMD EPYC, Intel Xeon)."]}